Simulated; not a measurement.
{"formula": "BeIn2Br4", "space_group": "P2_1/m", "property": "orbital make-up of the electronic states", "method": {"name": "r²SCAN+rVV10, with Löwdin's projections of the states", "program": "our DFT code", "known_error": "In our tests on 61 crystals, our DFT code and VASP agreed within 0.05 eV on a centre and 1 point on a share nine times in ten, but another choice of orbitals often changes a share by 10 to 60% of itself, and typically moves a centre by 0.1 eV, or by 0.3 for an early metal's d and 0.7 for a metal's p."}, "notes": ["Our DFT code projects the states on free atoms' orbitals, made orthogonal by Löwdin's method, and our own script averages over energy, so counts and shares are approximate.", "A shell's centre is the mean energy of the middle 80% of its filled states, over all its element's atoms, and its marks are the means around their 10% and 90% points. Its count includes its share of the bonds, so a formally empty shell has one too.", "Energies are from the valence-band top, and states are counted down to −17 eV. A shell may have gaps between its marks, so its centre is a mean and needn't be a level. Weight in a distant band can pull a mark far out, and the centre too.", "The shares of the highest filled and the lowest empty state are means over any states that are degenerate with them. Those within 0.3 eV can differ, since a flatter band nearby can outweigh that state.", "The rest of the states lies in shells that aren't named, such as most elements' outer s, or in no orbital, as between the atoms.", "These states are calculated without spin–orbit coupling, which would split Br 4p and In 5p.", "The remaining notes are on the crystal's structure and ground state.", "The gap of a halide in r²SCAN+rVV10 is typically 25 to 35% too narrow, by our tests."], "structure": {"cell": {"a": 6.686, "b": 7.037, "c": 9.366, "beta": 110.11}, "sites": [["Be", "2e", 0.1835, 0.25, 0.2757], ["In", "2e", 0.6989, 0.25, 0.9115], ["In", "2e", 0.7932, 0.25, 0.4662], ["Br", "2e", 0.3447, 0.25, 0.5245], ["Br", "2e", 0.4126, 0.25, 0.1571], ["Br", "4f", 0.0251, 0.5024, 0.7921]], "relaxed_in": "r²SCAN+rVV10", "starting_structure": "a guess, made by putting other elements into another crystal's structure, and relaxing or resizing it with learned potentials"}, "values": {"filled_shells": {"In 5s": {"electrons_per_atom": 1.9, "centre_eV": -2.33, "lower_mark_eV": -4.7, "upper_mark_eV": -0.3}, "In 5p": {"electrons_per_atom": 0.8, "centre_eV": null, "lower_mark_eV": null, "upper_mark_eV": -1.4}, "Br 4p": {"electrons_per_atom": 5.3, "centre_eV": -2.63, "lower_mark_eV": -4.6, "upper_mark_eV": -1.2}}, "shares_within_0.3_eV_of_the_valence_band_top_percent": {"In 5s": 48, "Br 4p": 48, "In 5p": 3, "the rest": 1}, "shares_within_0.3_eV_of_the_conduction_band_bottom_percent": {"In 5p": 82, "Br 4p": 4, "In 5s": 1, "the rest": 13}, "shares_of_the_highest_filled_state_percent": {"Br 4p": 48, "In 5s": 48, "In 5p": 3, "the rest": 1}, "shares_of_the_lowest_empty_state_percent": {"In 5p": 84, "Br 4p": 3, "the rest": 13}}, "ground_state": {"method": "r²SCAN+rVV10", "program": "our DFT code", "energy_above_hull_meV_per_atom": 0, "magnetic_order": "none"}, "notes_on_the_results": {"notes": ["Part of In 5p lies far down, among the s bands, which pull its lower mark down to −15.0 eV, and can pull its centre too, which comes out at −4.30 eV, so neither is given as a value.", "The remaining notes are on the crystal's structure and ground state.", "The crystal's relaxation began in space group P2_1 with 14 atoms in the primitive cell, and ended within 0.03 Å of the higher symmetry of space group P2_1/m."]}, "run_times": {"this_property": ["Our DFT code, r²SCAN+rVV10 single point with density of states (14 atoms, 48 k-points, 504-point k-mesh for the density of states): 55 s on 16 vCPUs (AMD EPYC)."]}}